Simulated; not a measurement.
{"series": "Adsorption of the fluoromethanes on Si(100)-(2×1), with one H on each dimer atom", "what_changes": "the number of F", "about": "These values are gathered from the members' own records, and the series may have further members that aren't given here. A pair of members is compared in the methods that have both. The methods disagree on it if two put it in opposite orders, each by more than any stated margin, and it's otherwise too close to tell if one is within that margin. Signs are counted likewise. A percentage is null where the mean size is within the margin. Agreement between methods doesn't show that they're right.", "quantities": [{"quantity": "adsorption energy, in eV", "methods_and_checks": ["Plane-wave PAW DFT, with one adsorbate in a periodic slab's cell. A learned potential proposed the poses, r²SCAN+rVV10 relaxed the best, and the other functionals took its lowest structure, which they relaxed again on metals and left as it was elsewhere, so another form may be lower in them. Each value is for the lowest structure found in which the adsorbate stays whole, counted from the clean slab and the free adsorbate, and is negative for binding. A member that reacted in every start, or in effect in its lowest structure, is missing. Reactions weren't searched for and no barrier was calculated, so a member with no remark on a lower product may be only metastable too. Members can also differ in their cell, as each one's coverage shows, and unlike surfaces in their slab's thickness and in how fully they're ended."], "members": [{"member": "CH4", "note": "0.8 per nm²; no bond to the surface; its class is unchecked against measurements", "r²SCAN+rVV10": -0.12, "rev-vdW-DF2": -0.12, "RPBE-D3": -0.13, "HSE06-D3": -0.16, "ωB97M-V": -0.16}, {"member": "CH3F", "note": "0.8 per nm²; no bond to the surface; its class is unchecked against measurements", "r²SCAN+rVV10": -0.24, "rev-vdW-DF2": -0.22, "RPBE-D3": -0.15, "HSE06-D3": -0.21, "ωB97M-V": -0.28}, {"member": "CH2F2", "note": "0.8 per nm²; no bond to the surface; its class is unchecked against measurements", "r²SCAN+rVV10": -0.22, "rev-vdW-DF2": -0.18, "RPBE-D3": -0.12, "HSE06-D3": -0.18, "ωB97M-V": -0.25}, {"member": "CHF3", "note": "0.8 per nm²; no bond to the surface; its class is unchecked against measurements", "r²SCAN+rVV10": -0.2, "rev-vdW-DF2": -0.16, "RPBE-D3": -0.1, "HSE06-D3": -0.16, "ωB97M-V": -0.22}, {"member": "CF4", "note": "0.8 per nm²; no bond to the surface; its class is unchecked against measurements", "r²SCAN+rVV10": -0.18, "rev-vdW-DF2": -0.14, "RPBE-D3": -0.09, "HSE06-D3": -0.14, "ωB97M-V": -0.2}], "agreement": {"margin": 0.05, "all methods": {"on_each_member's_sign": {"agree": 5, "disagree": 0}, "on_each_pair's_order": {"agree": 1, "disagree": 0, "too_close_to_tell": 9}}, "rev-vdW-DF2 against r²SCAN+rVV10": {"on_each_member's_sign": {"agree": 5, "disagree": 0}, "on_each_pair's_order": {"agree": 3, "disagree": 0, "too_close_to_tell": 7}, "mean_difference": 0.028, "mean_absolute_difference_as_percent_of_the_mean_size": 14.6, "mean_absolute_difference_in_changes_between_members_as_percent_of_their_mean_size": 35.7}, "RPBE-D3 against r²SCAN+rVV10": {"on_each_member's_sign": {"agree": 5, "disagree": 0}, "on_each_pair's_order": {"agree": 1, "disagree": 0, "too_close_to_tell": 9}, "mean_difference": 0.074, "mean_absolute_difference_as_percent_of_the_mean_size": 40.6, "mean_absolute_difference_in_changes_between_members_as_percent_of_their_mean_size": 82.1}, "HSE06-D3 against r²SCAN+rVV10": {"on_each_member's_sign": {"agree": 5, "disagree": 0}, "on_each_pair's_order": {"agree": 1, "disagree": 0, "too_close_to_tell": 9}, "mean_difference": 0.022, "mean_absolute_difference_as_percent_of_the_mean_size": 19.8, "mean_absolute_difference_in_changes_between_members_as_percent_of_their_mean_size": 60.7}, "ωB97M-V against r²SCAN+rVV10": {"on_each_member's_sign": {"agree": 5, "disagree": 0}, "on_each_pair's_order": {"agree": 4, "disagree": 0, "too_close_to_tell": 6}, "mean_difference": -0.03, "mean_absolute_difference_as_percent_of_the_mean_size": 15.6, "mean_absolute_difference_in_changes_between_members_as_percent_of_their_mean_size": 21.4}}}]}